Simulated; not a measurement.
{"series": "Substitutional In at the basal ⟨a⟩ edge dislocation in hcp elements", "what_changes": "the host", "about": "These values are gathered from the members' own records, and the series may have further members that aren't given here. A pair of members is compared in the methods that have both. The methods disagree on it if two put it in opposite orders, each by more than any stated margin, and it's otherwise too close to tell if one is within that margin. Signs are counted likewise. A percentage is null where the mean size is within the margin. Agreement between methods doesn't show that they're right.", "quantities": [{"quantity": "the binding energy at the best place found, in eV (positive for attraction)", "methods_and_checks": ["Plane-wave PAW DFT, on periodic arrays of dislocations 1 to 4 nm apart. PBEsol relaxed the structures, or RPBE those of Fe, Co and Ni, and the other methods are single points. This kind of calculation narrowly missed its check against measurements. r²SCAN gave 9 of 13 bindings within a factor of 1.5 (median error 18%), while H in Al, N in Fe, O in Ta and Ag in Al were 36 to 70% too weak. Differences between like cases had 13 of 16 signs right, but a median error of 53%, where 50% was allowed. That covers only the hosts Al, Fe, Ni, Cu, Ag, Ta and W."], "members": [{"member": "Co", "note": "Its record lists doubts.", "RPBE": 0.7, "r²SCAN": 0.5}, {"member": "Ru"}]}]}